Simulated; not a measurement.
{"formula": "Sr2Cu3P4", "space_group": "Ibam", "property": "orbital make-up of the electronic states", "method": {"name": "r²SCAN, with Löwdin's projections of the states", "program": "our DFT code", "known_error": "In our tests on 61 crystals, our DFT code and VASP agreed within 0.05 eV on a centre and 1 point on a share nine times in ten, but another choice of orbitals often changes a share by 10 to 60% of itself, and typically moves a centre by 0.1 eV, or by 0.3 for an early metal's d and 0.7 for a metal's p."}, "notes": ["Our DFT code projects the states on free atoms' orbitals, made orthogonal by Löwdin's method, and our own script averages over energy, so counts and shares are approximate.", "A shell's centre is the mean energy of the middle 80% of its filled states, over all its element's atoms, and its marks are the means around their 10% and 90% points. Its count includes its share of the bonds, so a formally empty shell has one too.", "Energies are from the Fermi level, and states are counted down to −12 eV, or −17 for P 3p. A shell may have gaps between its marks, so its centre is a mean and needn't be a level. Weight in a distant band can pull a mark far out, and the centre too.", "Densities of states are of both spins, and are converged to about 5%, except beside narrow peaks and in dips. Those at the Fermi level are averaged over about 0.1 eV, so beside a steep edge they take in its tail.", "The rest of the states lies in shells that aren't named, such as most elements' outer s, or in no orbital, as between the atoms. Most metals' empty p shells aren't projected on, so their neighbours' counts and shares take in part of that weight.", "The empty d shell of Sr is projected on for the shares, and not for the counts.", "The d shell of Sr is wide enough to take in part of the neighbours' states, so its weight at the Fermi level can be too high."], "structure": {"cell": {"a": 9.312, "b": 11.857, "c": 5.962}, "sites": [["Sr", "8j", 0.2086, 0.388, 0], ["Cu", "4a", 0, 0, 0.25], ["Cu", "8g", 0, 0.2263, 0.25], ["P", "8j", 0.1293, 0.6501, 0], ["P", "8j", 0.1346, 0.1204, 0]], "relaxed_in": "r²SCAN", "starting_structure": "a guess, made by putting other elements into another crystal's structure, and relaxing or resizing it with learned potentials"}, "values": {"filled_shells": {"Cu 3d": {"electrons_per_atom": 9.7, "centre_eV": -3.5, "lower_mark_eV": -4.8, "upper_mark_eV": -2.1}, "P 3p": {"electrons_per_atom": 4.2, "centre_eV": -3.83, "lower_mark_eV": -7.1, "upper_mark_eV": -1.0}}, "states_at_the_fermi_level_per_eV_per_atom": 0.24, "mean_states_per_eV_per_atom_in_ranges_from_the_fermi_level": {"−1.5 to 0 eV": 0.35, "−0.3 to 0 eV": 0.28, "0 to 0.3 eV": 0.18, "0 to 1.5 eV": 0.19}, "shares_at_the_fermi_level_percent": {"P 3p": 61, "Cu 3d": 20, "Sr 4d": 8, "the rest": 10}, "states_at_the_fermi_level_per_eV_per_atom_of_its_element": {"Sr 4d": 0.092, "Cu 3d": 0.14, "P 3p": 0.33}}, "ground_state": {"method": "r²SCAN", "program": "our DFT code", "energy_above_hull_meV_per_atom": 0, "magnetic_order": "none"}, "notes_on_the_results": {"notes": ["Within 1.5 eV of the Fermi level the density of states, per eV and atom and averaged over about 0.1 eV, is highest (0.53) at the lower end of that range. Within 1.5 eV of the Fermi level it is lowest (0.084) at +0.75 eV."]}, "run_times": {"this_property": ["Our DFT code, r²SCAN single point with density of states, 2 runs (18 atoms, 7×7×7 k-mesh, 13×13×13 k-mesh for the density of states): 81 to 84 s each on 16 vCPUs (AMD EPYC).", "Of these, the runs added for the analysis of the shells (methods run: r²SCAN) used 22 vCPU-minutes.", "Of these, the runs added for the analysis of the Fermi level (methods run: r²SCAN) used 22 vCPU-minutes.", "A calculation may also rest on runs that weren't added for it."]}}